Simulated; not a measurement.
{"formula": "Tl2TiSi3O9", "space_group": "P6_3/m", "property": "Bader charges", "method": {"name": "r²SCAN, with Bader's analysis of the density", "program": "our DFT code", "known_error": "In our tests on over 100 crystals, our DFT code's and VASP's mean charges of an element differed by 0.01 e in the median, and by about 0.3 e at most, in perchlorates, where our DFT code's match a calculation with all the electrons."}, "notes": ["Sites are numbered by element in the order of the structure's list, and are given only where an element's atoms differ by 0.05 e or more.", "A Bader charge is not an oxidation state: in a salt it's usually smaller, and in an alloy it also counts how the atoms share the space.", "Our own script averages the atoms' charges, and gives any maximum of the density on a bond between two like atoms of a non-metal or metalloid to those atoms.", "The values leave out spin–orbit coupling.", "The remaining notes are on the crystal's structure and ground state.", "In a wide-gap oxide of Ti, V, Nb, Ta, Mo or W, the gap in r²SCAN is typically 0 to 15% below the measured edge of absorption, by our tests."], "structure": {"cell": {"a": 6.872, "c": 9.964}, "sites": [["Tl", "4f", "1/3", "2/3", 0.0593], ["Ti", "2b", 0, 0, 0], ["Si", "6h", 0.379, 0.1323, 0.25], ["O", "6h", 0.4919, 0.4072, 0.25], ["O", "12i", 0.026, 0.7818, 0.6132]], "relaxed_in": "r²SCAN", "starting_structure": "a guess, made by putting other elements into another crystal's structure, and relaxing or resizing it with learned potentials"}, "values": {"mean_charges_e": {"Tl": 0.83, "Ti": 2.47, "Si": 3.33, "O": -1.57}, "charges_of_unlike_sites_e": {"O1": -1.69, "O2": -1.5}, "mean_basin_volumes_Å3": {"Tl": 27.2, "Ti": 6.8, "Si": 2.8, "O": 14.9}}, "ground_state": {"method": "r²SCAN", "program": "our DFT code", "energy_above_hull_meV_per_atom": 0, "magnetic_order": "none"}, "run_times": {"this_property": ["Our DFT code, r²SCAN single point with Bader charges (30 atoms, 144 k-points): 21 s on 16 vCPUs (Intel Xeon)."]}}